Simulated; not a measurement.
{"material": "Pbca ZnSb(010) on Fd-3m ZnGa₂O₄(110)", "family": "junctions of semiconductors and insulators", "design": {"substrate": "ZnGa2O4", "film": "ZnSb", "fit": 1}, "method": "One abrupt interface between two stoichiometric slabs in vacuum, at 0 K, with the film strained to the substrate. Indices are on the axes of each space group's standard setting. Each crystal was relaxed beforehand in r²SCAN+rVV10 in VASP. The learned potential PET-MAD ranked its faces and endings, and with D3 chose the arrangement, and but for magnetic metals and some other magnets set the film's thinning and inner displacements and each slab's far face, which DFT holds as they are. r²SCAN+rVV10 in our DFT code (PAW, 480 eV, dipole correction) relaxed up to 6 Å on each side of the interface, and the same atoms of each slab alone, for up to three pairs of endings. The values are those of the pair with the highest work of separation less the cost of its two cuts, which is the potential's less what the bare slabs gain in DFT. Band edges are those of the unstrained bulk crystals in HSE06, plus any spin–orbit shift, lined up by the atoms' potentials in each slab's middle, and followed to the interface along any field there. The spin–orbit shifts of ZnGa₂O₄ and ZnSb are from r²SCAN in VASP. For ZnGa₂O₄, VASP's first run ended with a residual of over 0.02 in its density, so the shifts are a second's, which left the kinetic energy's density unmixed.", "check_against_measurements": {"summary": "The valence offsets were compared with published measurements on 103 pairs, whatever face was measured, and the conduction offsets on 40, many of them derived from measured gaps. They were 0.91 and 0.93 eV off (root mean square). Half of the valence offsets were within 0.38 eV, but 19 missed by over 1 eV, and the worst by 3.9 eV. Sorted afterwards, those with a face that is said to be made neutral by a partly filled plane, or with a warning of a field, did no better than predicting no change, and those with a gap of over 6 eV were about 1.2 eV off. The work and the dipole are unchecked. About a fifth of the library was added after this comparison: most of its magnets, ordered alloys and semimetals, every crystal of over 24 atoms, and those with Pr, Nd or a noble gas.", "properties": {"valence offset": {"bar": "missed, with a mean error in a change of 0.92 eV, against a bar of 0.35 and 1.76 for predicting no change", "least_change_taken_as_resolved": "0.95 eV"}, "conduction offset": {"bar": "missed, with a mean error in a change of 0.70 eV, against a bar of 0.35 and 1.42 for predicting no change", "least_change_taken_as_resolved": "0.95 eV"}}}, "known_limit": "Our DFT code often warns that a k-mesh, which is shifted off Γ, lacks the crystal's symmetry. For 107 bulk crystals with that warning, the HSE06 gaps were within 0.1 eV of VASP's. Its effect on the slabs is untested.", "warnings": ["Nothing tests how far the two crystals would react in time, or whether this interface could be grown. Other faces, endings or oxygen contents can give very different values."], "caution": "Some of these results are doubtful; see the notes after them.", "substrate": {"formula": "ZnGa2O4", "space_group": "Fd-3m", "lattice_lengths_A": [8.322, 8.322, 8.322], "face": "(110)", "cells_in_the_ending": 1, "outer_planes_before_relaxing": "GaO₂, Zn₂Ga₂O₄ at 1.6 Å, Ga₂O₄ at 3.1 Å (the cut goes through a plane of Ga₂O₄, and leaves it partly filled, with GaO₂)", "on_the_relaxed_bare_face": "each element's outermost atom lies at a depth of 0.0 Å for O, 0.4 Å for Ga and 1.4 Å for Zn", "hse06_gap_eV": 4.41, "r2scan_rvv10_gap_without_spin_orbit_coupling_eV": 3.2, "spin_orbit_coupling_included": true, "bare_ionisation_energy_eV": 8.61, "bare_electron_affinity_eV": 4.19}, "film": {"formula": "ZnSb", "space_group": "Pbca", "lattice_lengths_A": [6.194, 7.691, 8.097], "face": "(010)", "cells_in_the_ending": 1, "outer_planes_before_relaxing": "Zn₂Sb₂, Zn₂Sb₂ at 1.5 Å", "on_the_relaxed_bare_face": "each element's outermost atom lies at a depth of 0.0 Å for Sb and 0.9 Å for Zn", "note": "The lattice lengths are the unstrained crystal's, and the bare levels the strained film's.", "hse06_gap_eV": 0.57, "r2scan_rvv10_gap_without_spin_orbit_coupling_eV": 0.43, "spin_orbit_coupling_included": true, "bare_ionisation_energy_eV": 4.49, "bare_electron_affinity_eV": 3.92}, "fit": "1 cell of ZnSb(010) on 1 of ZnGa₂O₄(110), with [100] along [1-10], in 49.0 Å² and 146 atoms; the film is strained by +2.8% and −5.0% in the plane and +1.0% along its normal", "values": {"valence_offset_eV": 4.07, "conduction_offset_eV": 0.23, "work_of_separation_J_per_m2": 0.92, "shortest_distance_across_A": 1.93, "interface_dipole_eV": -0.05, "alignment": "staggered (type II), with the lower conduction edge in ZnGa₂O₄ and the higher valence edge in ZnSb"}, "standard_errors": {"valence_offset_eV": 0.2, "conduction_offset_eV": 0.2, "interface_dipole_eV": 0.2}, "definitions": {"valence_offset_eV": "The film's valence edge less the substrate's.", "conduction_offset_eV": "The film's conduction edge less the substrate's.", "work_of_separation_J_per_m2": "The energy to part the interface into two relaxed slabs, with the film still strained.", "shortest_distance_across_A": "The shortest distance between an atom of the substrate and one of the film.", "interface_dipole_eV": "How far joining raises the film's levels against the substrate's, from where a common vacuum level puts them.", "standard_errors": "Rough allowances for tied endings, a field in a slab, charge in r²SCAN's bands or a semimetal's gap on the k-mesh. They aren't statistical, and leave out the method's own error."}, "search": ["the learned potential PET-MAD, with D3's dispersion, relaxed 32 placings, and has a work of separation of 1.03 J/m² for this one", "ZnGa₂O₄ ends, before relaxing and in one cell of its face, in GaO₂, Zn₂Ga₂O₄ at 1.6 Å, Ga₂O₄ at 3.1 Å (the cut goes through a plane of Ga₂O₄, and leaves it partly filled, with GaO₂)", "ZnSb ends, before relaxing and in one cell of its face, in Zn₂Sb₂, Zn₂Sb₂ at 1.5 Å"], "other_endings": [], "bonding": "shortest distance across 1.93 Å (Zn–O, the film's atom first); contacts within 1.17 times their covalent radii and 0.7 Å of both atoms' shortest: Zn–O 6.1 per nm² at 1.93–2.11 Å, Sb–Ga 2.0 per nm² at 2.56 Å, Sb–Zn 2.0 per nm² at 2.88 Å", "structure": {"cell_A": [[5.885, 0.0, 0.0], [0.0, 8.322, 0.0], [0.0, 0.0, 57.6]], "symbols": "O Ga O Zn Zn Ga Ga O O O O O O Ga Ga O O Zn Zn Ga Ga O O O O O O Ga Ga O O Zn Zn Ga Ga O O O O O O Ga Ga O O Zn Zn Ga Ga O O O O O O Ga Ga O O Zn Zn Ga Ga O O O O O O Ga Ga O O Zn Zn Ga Ga O O O O O O Ga Ga O O Zn Zn Ga Ga O O O O O Ga O Zn Zn Sb Sb Sb Sb Zn Zn Zn Zn Sb Sb Sb Sb Zn Zn Zn Zn Sb Sb Sb Sb Zn Zn Zn Zn Sb Sb Sb Sb Zn Zn Zn Zn Sb Sb Sb Sb Zn Zn Zn Zn Sb Sb Sb Sb Zn Zn", "substrate_atoms": 98, "positions_from_the_learned_potential_A": [[2.95, 4.87, 7.08], [2.95, 3.18, 7.51], [2.94, 1.29, 7.47], [2.94, 6.18, 8.48], [5.88, 3.94, 9.09], [1.6, 0.92, 8.87], [4.28, 0.91, 8.87], [4.34, 2.92, 8.84], [4.46, 7.41, 8.79], [1.55, 2.93, 8.83], [1.43, 7.41, 8.79], [2.94, 1.16, 10.24], [0.0, 0.96, 9.97], [0.0, 7.22, 10.05], [2.94, 3.12, 10.32], [2.94, 5.07, 10.35], [0.0, 5.3, 10.36], [5.88, 2.03, 11.68], [2.94, 8.23, 11.76], [4.4, 5.24, 11.7], [1.49, 5.24, 11.7], [1.31, 7.18, 11.69], [1.58, 3.22, 11.72], [4.57, 7.18, 11.69], [4.31, 3.22, 11.72], [0.0, 5.3, 13.03], [2.94, 5.11, 13.03], [2.94, 3.12, 13.17], [0.0, 7.28, 13.17], [0.0, 0.95, 13.3], [2.94, 1.14, 13.3], [2.94, 6.24, 14.64], [0.0, 4.16, 14.64], [1.47, 1.04, 14.64], [4.41, 1.04, 14.64], [4.28, 3.03, 14.64], [4.55, 7.38, 14.64], [1.61, 3.03, 14.64], [1.34, 7.38, 14.64], [2.94, 1.14, 15.97], [0.0, 0.95, 15.97], [0.0, 7.28, 16.11], [2.94, 3.12, 16.11], [2.94, 5.11, 16.24], [0.0, 5.3, 16.24], [0.0, 2.08, 17.58], [2.94, 0.0, 17.58], [4.41, 5.2, 17.58], [1.47, 5.2, 17.58], [1.34, 7.19, 17.58], [1.61, 3.22, 17.58], [4.55, 7.19, 17.58], [4.28, 3.22, 17.58], [0.0, 5.3, 18.92], [2.94, 5.11, 18.92], [2.94, 3.12, 19.05], [0.0, 7.28, 19.05], [0.0, 0.95, 19.18], [2.94, 1.14, 19.18], [2.94, 6.24, 20.52], [0.0, 4.16, 20.52], [1.47, 1.04, 20.52], [4.41, 1.04, 20.52], [4.28, 3.03, 20.52], [4.55, 7.38, 20.52], [1.61, 3.03, 20.52], [1.34, 7.38, 20.52], [2.94, 1.14, 21.86], [0.0, 0.95, 21.86], [0.0, 7.28, 21.99], [2.94, 3.12, 21.99], [2.94, 5.11, 22.13], [0.0, 5.3, 22.13], [5.88, 2.08, 23.44], [2.95, 8.24, 23.35], [4.42, 5.2, 23.44], [1.46, 5.2, 23.44], [1.31, 7.18, 23.52], [1.59, 3.22, 23.46], [4.57, 7.17, 23.48], [4.29, 3.21, 23.47], [0.0, 5.26, 24.86], [2.94, 5.09, 24.76], [2.92, 3.14, 24.88], [0.0, 7.22, 25.02], [0.01, 1.01, 25.17], [2.92, 1.16, 24.93], [3.05, 6.33, 26.25], [5.81, 4.14, 26.46], [1.58, 0.99, 26.3], [4.32, 0.97, 26.24], [4.18, 3.03, 26.43], [4.58, 7.43, 26.35], [1.5, 2.93, 26.41], [1.35, 7.44, 26.45], [3.02, 0.96, 27.61], [2.79, 3.47, 27.75], [2.46, 5.28, 27.72], [1.01, 2.4, 49.59], [3.95, 4.59, 49.59], [5.32, 0.51, 50.52], [2.39, 6.48, 50.51], [3.62, 2.11, 48.9], [0.68, 4.88, 48.9], [1.64, 0.04, 48.76], [4.58, 6.95, 48.76], [4.74, 2.46, 46.5], [1.8, 4.52, 46.5], [0.72, 0.48, 46.31], [3.67, 6.51, 46.31], [2.4, 2.33, 45.04], [5.35, 4.66, 45.03], [4.28, 0.36, 44.89], [1.34, 6.63, 44.89], [1.34, 2.47, 42.61], [4.28, 4.52, 42.61], [5.35, 0.49, 42.46], [2.4, 6.49, 42.46], [3.7, 2.33, 41.15], [0.75, 4.66, 41.15], [1.82, 0.35, 41.0], [4.76, 6.63, 41.0], [4.76, 2.47, 38.72], [1.82, 4.51, 38.72], [0.75, 0.49, 38.57], [3.7, 6.49, 38.57], [2.4, 2.33, 37.27], [5.35, 4.66, 37.26], [4.28, 0.36, 37.12], [1.34, 6.63, 37.12], [1.34, 2.47, 34.84], [4.28, 4.52, 34.84], [5.35, 0.49, 34.69], [2.4, 6.49, 34.69], [3.67, 2.29, 33.42], [0.67, 4.68, 33.46], [1.75, 0.28, 33.08], [4.72, 6.69, 33.17], [4.8, 2.22, 31.0], [1.5, 5.03, 31.02], [0.72, 0.41, 30.53], [3.65, 6.47, 30.74], [2.4, 2.72, 30.15], [5.37, 4.73, 29.35], [3.36, 0.27, 29.34], [0.96, 6.5, 28.17]], "relaxed_positions_A": [[2.95, 4.87, 7.08], [2.95, 3.18, 7.51], [2.94, 1.29, 7.47], [2.94, 6.18, 8.48], [5.88, 3.94, 9.09], [1.6, 0.92, 8.87], [4.28, 0.91, 8.87], [4.34, 2.92, 8.84], [4.46, 7.41, 8.79], [1.55, 2.93, 8.83], [1.43, 7.41, 8.79], [2.94, 1.16, 10.24], [0.0, 0.96, 9.97], [0.0, 7.22, 10.05], [2.94, 3.12, 10.32], [2.94, 5.07, 10.35], [0.0, 5.3, 10.36], [5.88, 2.03, 11.68], [2.94, 8.23, 11.76], [4.4, 5.24, 11.7], [1.49, 5.24, 11.7], [1.31, 7.18, 11.69], [1.58, 3.22, 11.72], [4.57, 7.18, 11.69], [4.31, 3.22, 11.72], [0.0, 5.3, 13.03], [2.94, 5.11, 13.03], [2.94, 3.12, 13.17], [0.0, 7.28, 13.17], [0.0, 0.95, 13.3], [2.94, 1.14, 13.3], [2.94, 6.24, 14.64], [0.0, 4.16, 14.64], [1.47, 1.04, 14.64], [4.41, 1.04, 14.64], [4.28, 3.03, 14.64], [4.55, 7.38, 14.64], [1.61, 3.03, 14.64], [1.34, 7.38, 14.64], [2.94, 1.14, 15.97], [0.0, 0.95, 15.97], [0.0, 7.28, 16.11], [2.94, 3.12, 16.11], [2.94, 5.11, 16.24], [0.0, 5.3, 16.24], [0.0, 2.08, 17.58], [2.94, 0.0, 17.58], [4.41, 5.2, 17.58], [1.47, 5.2, 17.58], [1.34, 7.19, 17.58], [1.61, 3.22, 17.58], [4.55, 7.19, 17.58], [4.28, 3.22, 17.58], [0.0, 5.3, 18.92], [2.94, 5.11, 18.92], [2.94, 3.12, 19.05], [0.0, 7.28, 19.05], [0.0, 0.95, 19.18], [2.94, 1.14, 19.18], [2.94, 6.24, 20.52], [0.0, 4.16, 20.52], [1.47, 1.04, 20.52], [4.41, 1.04, 20.52], [4.28, 3.03, 20.52], [4.55, 7.38, 20.52], [1.61, 3.03, 20.52], [1.34, 7.38, 20.52], [2.94, 1.14, 21.86], [0.0, 0.95, 21.86], [0.0, 7.28, 21.99], [2.94, 3.12, 21.99], [2.94, 5.11, 22.13], [0.0, 5.3, 22.13], [5.88, 2.08, 23.47], [2.95, 8.25, 23.39], [4.42, 5.2, 23.46], [1.46, 5.2, 23.46], [1.32, 7.18, 23.5], [1.59, 3.22, 23.44], [4.57, 7.17, 23.45], [4.28, 3.21, 23.45], [0.0, 5.26, 24.85], [2.94, 5.1, 24.75], [2.91, 3.14, 24.89], [0.02, 7.22, 25.04], [0.01, 1.0, 25.15], [2.92, 1.17, 24.92], [3.02, 6.34, 26.28], [5.84, 4.18, 26.53], [1.6, 0.98, 26.31], [4.33, 0.98, 26.22], [4.19, 3.04, 26.4], [4.54, 7.43, 26.29], [1.51, 2.92, 26.38], [1.33, 7.45, 26.47], [3.06, 0.94, 27.59], [2.78, 3.47, 27.76], [2.31, 5.25, 27.64], [0.98, 2.4, 49.53], [3.93, 4.59, 49.52], [5.3, 0.52, 50.45], [2.36, 6.48, 50.45], [3.59, 2.11, 48.83], [0.65, 4.88, 48.83], [1.61, 0.04, 48.7], [4.56, 6.95, 48.7], [4.71, 2.46, 46.44], [1.77, 4.52, 46.44], [0.69, 0.48, 46.25], [3.64, 6.51, 46.25], [2.37, 2.33, 44.97], [5.32, 4.66, 44.97], [4.25, 0.36, 44.82], [1.31, 6.63, 44.83], [1.31, 2.47, 42.54], [4.25, 4.52, 42.54], [5.32, 0.49, 42.39], [2.37, 6.49, 42.4], [3.67, 2.33, 41.09], [0.72, 4.66, 41.09], [1.79, 0.35, 40.94], [4.73, 6.63, 40.94], [4.73, 2.48, 38.66], [1.79, 4.51, 38.66], [0.72, 0.49, 38.51], [3.67, 6.49, 38.51], [2.37, 2.33, 37.2], [5.32, 4.66, 37.2], [4.25, 0.36, 37.05], [1.31, 6.63, 37.06], [1.31, 2.47, 34.77], [4.25, 4.52, 34.77], [5.32, 0.49, 34.62], [2.37, 6.49, 34.63], [3.68, 2.29, 33.32], [0.66, 4.69, 33.41], [1.73, 0.3, 33.02], [4.68, 6.67, 33.12], [4.77, 2.28, 30.85], [1.43, 4.99, 30.97], [0.61, 0.34, 30.39], [3.58, 6.45, 30.69], [2.28, 2.64, 30.12], [5.28, 4.68, 29.31], [3.54, 0.34, 29.36], [1.05, 6.59, 28.37]], "largest_force_eV_per_A": 0.061}, "notes_on_the_results": {"warnings": ["ZnGa₂O₄'s bare levels, and so the dipole, are those of its partly filled plane, and may be far from a real surface's. So may the line-up, where the crystals hardly bond.", "In r²SCAN's narrower gaps the two crystals' bands overlap, so charge that passes between them may make the offsets too small.", "The comparison with measurements had no search of the whole zone, and took every spin–orbit shift from r²SCAN, so it doesn't test how the edges of ZnSb are found here."]}, "run_times": ["structure search with the learned potential PET-MAD and D3 (146 atoms): 511 s on 16 vCPUs (AMD EPYC).", "r²SCAN+rVV10 potentials and edges of a bulk crystal in our DFT code, 2 runs (14 to 16 atoms): 4 to 7 s each on 16 vCPUs (AMD EPYC).", "HSE06 band edges of a bulk crystal in our DFT code, 2 runs (14 to 16 atoms): 18 to 23 s each on 16 vCPUs (AMD EPYC, Intel Xeon).", "r²SCAN+rVV10 relaxation of a slab in our DFT code, 3 runs (48 to 146 atoms): 74 to 607 s each on 16 vCPUs (AMD EPYC).", "r²SCAN+rVV10 single point of a slab in our DFT code, 3 runs (48 to 146 atoms): 69 to 437 s each on 16 vCPUs (AMD EPYC, Intel Xeon).", "HSE06 band edges of ZnGa₂O₄, at listed points and over the zone, in our DFT code (14 atoms): 19 s on 16 vCPUs (AMD EPYC).", "HSE06 band edges of ZnSb, at listed points and over the zone, in our DFT code (16 atoms): 21 s on 16 vCPUs (AMD EPYC)."]}